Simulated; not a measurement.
{"formula": "La2Rh2Zn", "space_group": "Immm", "property": "plasma frequency and Fermi velocity", "method": {"name": "r²SCAN", "program": "The DFT code and BoltzTraP2 26.3.1", "known_error": "In our tests on 28 metals, its plasma frequencies missed the measured ones by 13% in the median and were mostly too high, most of all in the magnets Fe and FeSn, at 1.7 and 2.6 times the measured."}, "notes": ["BoltzTraP2 interpolated the bands from 820 irreducible k-points. The sums over the Fermi surface are at 300 K, without spin–orbit coupling. The plasma frequency is Drude's, unscreened. All electrons are taken to have one mean free path λ, which isn't calculated. Correlations that make electrons heavier are left out."], "caution": "The crystal's structure or ground state is in some doubt; see the notes after the results.", "values": {"plasma_frequency_eV": 4.08, "rms_fermi_velocity_1e5_m_per_s": 4.26, "resistivity_times_mean_free_path_1e-16_ohm_m2": 13.7, "lowest_plasma_frequency_eV": 3.74, "highest_plasma_frequency_eV": 4.68, "resistivity_times_mean_free_path_along_best_axis_1e-16_ohm_m2": 10.5, "resistivity_times_mean_free_path_along_worst_axis_1e-16_ohm_m2": 16.1}, "structure": {"cell": {"a": 4.346, "b": 5.956, "c": 8.462}, "sites": [["La", "4i", 0, 0, 0.3022], ["Rh", "4g", 0, 0.248, 0], ["Zn", "2b", 0, 0.5, 0.5]], "relaxed_in": "r²SCAN", "starting_structure": "a guess, made by putting other elements into a structure that a learned potential had relaxed, and scaling its cell"}, "ground_state": {"method": "r²SCAN", "program": "dft", "energy_above_hull_meV_per_atom": 30, "magnetic_order": "none"}, "notes_on_the_results": {"notes": ["The plasma frequency is 4.68 eV along a, 3.75 along b and 3.74 along c, with a root mean square of 4.08. On their own k-mesh, these sums have 0.77 states per eV and atom at the Fermi level.", "The resistivity times λ is 10.5 × 10⁻¹⁶ Ω m² along a, 16.1 along c and 16.1 along b, with a harmonic mean of 13.7.", "The remaining notes are on the crystal's structure and ground state.", "Learned potentials relaxed some other structures of this formula and put them higher, and DFT didn't calculate them, so one may still be lower."]}, "run_times": {"this_property": ["r²SCAN single point with band energies, 4 runs (5 atoms, 576 k-points): from 14 s (bands at 136 k-points) to 43 s (bands at 320 k-points) on 4 vCPUs, summing to 2.0 min.", "r²SCAN single point with band energies (5 atoms, 576 k-points, bands at 820 k-points): 10 s on 16 vCPUs (AMD EPYC).", "BoltzTraP2, band interpolation and Boltzmann transport, 3 runs (5 atoms, 4 bands): from 4 s (136 irreducible k-points) to 6 s (820 irreducible k-points) on 4 vCPUs (AMD EPYC), summing to 15 s.", "Together these used 12 vCPU-minutes."]}}